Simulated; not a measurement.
{"film": "amorphous In–Zn oxide (In:Zn = 2:1)", "defect": "one added F", "series": "Added F atoms in amorphous In–Zn oxide (In:Zn = 2:1), from site to site", "method": "Plane-wave PAW DFT in our DFT code, at the one k-point (¼, ¼, ¼) and at the film's own fixed lattice. r²SCAN found the structures, with the middle of a smooth cutoff at 330 eV in the searches and then at 540 eV. HSE06, DD-PBE0 and HISS are single points at those structures, at 510 eV. DD-PBE0 has 1/ε∞ = 0.246 of exact exchange, by the film's calculated ε∞, and HISS is a double range-separated hybrid. An even number of electrons was relaxed without spin, and then tested for a lower magnetic state in r²SCAN, but not in the hybrids. \"HSE06, relaxed\" is no single point, but has each structure converged again in HSE06. At each charge DFT relaxed starting structures about the site. Where a first round of those gave a form of the wanted sort, with an even number of electrons, a learned potential proposed more. The lowest form of that sort was taken, which needn't be the lowest in the cell. Where hops were searched, it then settled, step by step, into any lower minimum that it reaches with its charge kept, either over less than 0.2 eV or, if that minimum is no hop away, by a way no higher than its lowest hop. The film wasn't annealed about it. Only the ion F⁻ was searched, between the film's atoms or in the place of an O that it pushes out. The first starts lay within about 3.5 Å of the chosen O, and were followed wherever they relaxed to. A hop moves the defect by over 1.5 Å, or changes which anions are bonded to each other. It keeps its charge all the way, and in r²SCAN has a barrier back of at least 0.15 eV. Ways on which the charge leaves for a band weren't aimed at, and don't count. A move of under 2.5 Å counts only if the ion both loses a metal and gains one. Changing places with an O was hardly searched. A hop may only cross the void that it's in, and leaving that can take several times as much, so the lowest doesn't show how mobile it is. A hop's barrier is r²SCAN's highest saddle over the start, with no zero-point energy or correction for images. Where it has several, those within 0.1 eV of that one were tested too, and some lower ones, as where its prefactor is large. Its rate adds the waiting time over any of them that lengthens the wait by a quarter or more in some method. An untested one may still be the slowest. A rate is along that one way, and counts no time in any minimum but the start. A hop's end may fall further. A single hop may be undone, so these aren't the activation energies of diffusion. Climbing-image nudged elastic bands (NEBs) ran towards the likeliest neighbouring minima. A saddle was sought at each hump, and any that converged was relaxed down both sides, until saddles, or NEBs with no hump, joined the two ends, or a few rounds had run. The lowest hops found are given, with each sort of end in turn. Rates are from harmonic transition-state theory with quantum modes and no thermal expansion, times Skodje and Truhlar's tunnelling factor for a parabolic barrier. A prefactor is one saddle's rate divided by exp(−barrier/kT), so it includes the zero-point energy, which the barrier leaves out. Every method's rate has r²SCAN's prefactor, in which any other mode within 15 cm⁻¹ of zero counts as 15. The modes are the whole cell's, at the lower cutoff. Structures and charges are r²SCAN's. A way that was still unjoined after a few rounds of NEBs was dropped, unless those put it under every joined hop, in which case more were run. In, Ga and Zn count as bonded to O, F or N within 2.65, 2.35 and 2.5 Å, and to Cl within 0.35 more. Two anions are bonded within 2.1 Å, or 2.3 with Cl. A metal's count of O leaves out an added O₂. Its bond to O is broken or made if it passes that length by 0.15 Å on both sides.", "film's_making": "The film is modelled by 8 cubic, periodic and stoichiometric cells of 168 atoms, with no surface and no hydrogen of their own. A learned potential cooled each from a melt, at 30 K/ps from 1,900 to 700 K, at no pressure. Most compositions were cooled more slowly, but those like this one then tend to crystallise. r²SCAN relaxed the cells to zero pressure, though a cube keeps a shear stress of about 1 GPa, and aged them: it put a vacancy (neutral, and +2) or a proton at each O, or a hydride beside each metal atom, relaxed, undid that and relaxed again, and kept any form that was over 0.04 eV lower with no O–O or metal–metal bond. A wider search can still find lower ones. A sputtered or ALD film isn't made so, and its structure may differ.", "known_errors": "At 14 sites of seven such defects in two compositions, r²SCAN's search was repeated with about twice the starts and paths. Two, of F and Cl in an O's place, found lower starts and hadn't ended. Of the others' 14 lowest barriers, eight stayed within 0.05 eV, and six fell, by 3 to 23%, so a lower hop is often missed. Converged again in cells four times as large, in r²SCAN at the lower cutoff, 13 barriers moved by 0.06 eV (root mean square; 4% of their mean), and one of them by about 20%. Another, which moves 26 atoms, didn't converge there. At the same structures, 94 r²SCAN barriers, none of them O₂'s, differed in VASP by 0.05 eV (root mean square; 4% of their mean), and the oxide ion's by 9%. Against the RPA at the same structures, 131 barriers of F, Cl, N₂ and the oxide ion differed by 8% in r²SCAN, 4% in HSE06, 5% in DD-PBE0 and 14% in HISS (root mean squares, over their mean of 1.3 eV). These defects' prefactors weren't tested, and nor was the harmonic approximation.", "lab_check": "We know of no measured barrier or rate that is surely this defect's, so these values are unchecked.", "cell": {"atoms": "In48 Zn24 O96", "side_Å": 13.08, "film's_density_g/cm³": 6.48}, "site": "cell 8, site 105, an O that was chosen at random, apart from its cell's others, though its defect then led to a lower form of the cell", "charges": [{"charge": "−1", "start": {"it_is": "a fluoride ion", "its_anions": [{"atom": "F", "its_metals_(and_how_many_O_each_has)": "Zn at 2.07 Å (4 O), In at 2.12 Å (4 O), Zn at 2.49 Å (4 O)", "Bader_charge_e": -0.81}]}, "search": "42 relaxations at neighbouring places, 33 NEBs and 35 saddles, some of which may be the same", "hops": [{"hop": "F moves to another place", "its_move_Å": 2.2, "its_metals": {"kept": "Zn", "lost": "InZn", "gained": "Zn2"}, "saddles_on_the_way": 2, "film's_change": {"furthest_move": "F by 2.20 Å", "move_over_0.5_Å": "1 F, 1 In and 1 O", "bonds_broken": "1 In–O and 1 Zn–O", "bonds_made": "3 In–O and 1 Zn–O"}, "saddle": {"its_unstable_mode_moves_most": "F", "its_anions": [{"atom": "F", "its_metals_(and_how_many_O_each_has)": "Zn at 1.96 Å (4 O), Zn at 2.01 Å (4 O)", "Bader_charge_e": -0.81}], "atoms_within_3.5_Å_of_the_moving_F_xyz": "F 0.00 0.00 0.00; Zn 0.32 1.66 0.98; Zn -0.68 -1.28 -1.39; O 1.73 0.64 2.05; O -1.10 -2.55 0.08; O -1.11 2.68 -0.15; O -1.80 0.05 -2.30; Zn 2.83 -0.59 0.93; Zn -2.25 1.62 -1.30; Zn 0.85 -0.83 2.96; In -2.28 -1.70 1.50; O 0.96 -1.74 -2.54; O 1.64 3.00 0.19", "imaginary_wavenumber_cm⁻¹": 86}, "end": {"it_is": "a fluoride ion", "its_anions": [{"atom": "F", "its_metals_(and_how_many_O_each_has)": "Zn at 1.98 Å (3 O), Zn at 2.16 Å (5 O), Zn at 2.31 Å (4 O)", "Bader_charge_e": -0.8}]}, "end_over_the_start_eV": {"r²SCAN": 0.26, "HSE06": 0.2, "DD-PBE0": 0.2, "HISS": 0.17, "HSE06, relaxed": 0.19}, "barrier_eV": {"r²SCAN": 0.45, "HSE06": 0.41, "DD-PBE0": 0.41, "HISS": 0.43, "HSE06, relaxed": 0.41}, "barrier's_range_across_methods": {"eV": 0.05, "percent_of_their_mean": 11}, "zero-point_change_eV": -0.02, "other_saddles_that_slow_it": [{"over_r²SCAN's_highest_eV": {"r²SCAN": -0.02, "HSE06": 0.01, "DD-PBE0": 0.0, "HISS": 0.03}, "imaginary_wavenumber_cm⁻¹": 58, "zero-point_change_eV": -0.04, "prefactor_THz": {"100 °C": 13.0, "250 °C": 11.0, "400 °C": 11.0}}], "rates": {"100 °C": {"prefactor_THz": 14.0, "log10_of_the_rate_per_second": {"r²SCAN": 6.8, "HSE06": 7.3, "DD-PBE0": 7.2, "HISS": 6.7, "HSE06, relaxed": 7.3}, "range_in_decades": 0.5}, "250 °C": {"prefactor_THz": 14.0, "log10_of_the_rate_per_second": {"r²SCAN": 8.5, "HSE06": 8.8, "DD-PBE0": 8.8, "HISS": 8.5, "HSE06, relaxed": 8.8}, "range_in_decades": 0.4}, "400 °C": {"prefactor_THz": 13.0, "log10_of_the_rate_per_second": {"r²SCAN": 9.5, "HSE06": 9.7, "DD-PBE0": 9.7, "HISS": 9.4, "HSE06, relaxed": 9.7}, "range_in_decades": 0.3}}, "notes": ["Its rates count the other saddle given too, while the barrier and the prefactor beside them are those of r²SCAN's highest alone. A height over it is from single points at both saddles, as the search left them, with spin tested only at a narrow gap. Relaxed HSE06 takes HSE06's."]}, {"hop": "F moves to another place", "its_move_Å": 3.45, "its_metals": {"kept": "In", "lost": "Zn2", "gained": "In"}, "saddles_on_the_way": 2, "film's_change": {"furthest_move": "F by 3.45 Å", "move_over_0.5_Å": "1 F, 3 O and 1 Zn", "bonds_broken": "3 In–O and 1 Zn–O", "bonds_made": "2 In–O and 2 Zn–O"}, "saddle": {"its_unstable_mode_moves_most": "O", "its_anions": [{"atom": "F", "its_metals_(and_how_many_O_each_has)": "In at 2.07 Å (4 O), Zn at 2.07 Å (4 O)", "Bader_charge_e": -0.8}], "moving_O's_metals": "Zn at 1.88 Å (4 O), Zn at 1.96 Å (4 O), In at 2.06 Å (4 O)", "atoms_within_3.5_Å_of_the_moving_O_xyz": "O 0.00 0.00 0.00; Zn -0.19 0.12 -1.87; Zn 0.91 0.13 1.74; In -1.89 -0.21 0.79; F -2.38 0.87 -0.90; O -0.76 -0.16 2.65; Zn 0.55 2.82 0.51; O 1.96 1.76 1.31; O 2.38 -1.09 1.53; O -0.56 1.75 -2.72; O 1.36 -0.66 -2.93; O -1.38 -1.30 -2.76; Zn 3.27 0.59 0.40", "imaginary_wavenumber_cm⁻¹": 88}, "end": {"it_is": "a fluoride ion", "its_anions": [{"atom": "F", "its_metals_(and_how_many_O_each_has)": "In at 2.15 Å (4 O), In at 2.19 Å (5 O)", "Bader_charge_e": -0.81}]}, "end_over_the_start_eV": {"r²SCAN": 0.23, "HSE06": 0.22, "DD-PBE0": 0.22, "HISS": 0.2, "HSE06, relaxed": 0.2}, "barrier_eV": {"r²SCAN": 1.17, "HSE06": 1.13, "DD-PBE0": 1.13, "HISS": 1.12, "HSE06, relaxed": 1.12}, "barrier's_range_across_methods": {"eV": 0.05, "percent_of_their_mean": 4}, "zero-point_change_eV": 0.01, "rates": {"100 °C": {"prefactor_THz": 8.2, "log10_of_the_rate_per_second": {"r²SCAN": -2.8, "HSE06": -2.3, "DD-PBE0": -2.4, "HISS": -2.2, "HSE06, relaxed": -2.2}, "range_in_decades": 0.6}, "250 °C": {"prefactor_THz": 9.1, "log10_of_the_rate_per_second": {"r²SCAN": 1.7, "HSE06": 2.1, "DD-PBE0": 2.0, "HISS": 2.2, "HSE06, relaxed": 2.2}, "range_in_decades": 0.5}, "400 °C": {"prefactor_THz": 9.5, "log10_of_the_rate_per_second": {"r²SCAN": 4.2, "HSE06": 4.5, "DD-PBE0": 4.5, "HISS": 4.6, "HSE06, relaxed": 4.6}, "range_in_decades": 0.4}}}], "barriers_of_the_other_hops_that_were_found,_in_r²SCAN_at_the_lower_cutoff_eV": [1.69, 1.99, 2.19], "notes": ["While its hops were searched, it settled 0.26 eV under the first search's lowest form, in r²SCAN, and they start from there.", "r²SCAN's search also met a minimum 0.24 eV under the start, with the defect 4.0 Å away and 5 of the atoms moved by over 0.5 Å."]}], "note_on_the_runs": "A run of rough relaxations has up to four, with the time of all and the steps of the longest.", "run_times": ["rough r²SCAN relaxations of a search, in our DFT code, 12 runs (169 atoms): 108 to 936 s each on 4 vCPUs (AMD EPYC, AMD EPYC 9755, Intel Xeon).", "rough r²SCAN bands, with their saddles and descents, in our DFT code, 33 runs (169 atoms): 644 to 3,594 s each on 4 vCPUs (AMD EPYC, AMD EPYC 9755, Intel Xeon).", "r²SCAN saddle search and single point, in our DFT code, 2 runs (169 atoms): 295 to 300 s each on 8 vCPUs (AMD EPYC 9755).", "single points in HSE06, DD-PBE0, HISS, with the search for lower states, in our DFT code, 4 runs (169 atoms): 39 to 48 s each on one H100.", "HSE06 saddle search and single point, in our DFT code, 2 runs (169 atoms): 29 to 33 s each on one H100.", "r²SCAN relaxation and single point, in our DFT code, 2 runs (169 atoms): 229 to 251 s each on 8 vCPUs (AMD EPYC 9755).", "HSE06 relaxation and single point, in our DFT code, 2 runs (169 atoms): 21 to 23 s each on one H100.", "the whole cell's rough r²SCAN force constants, by finite differences, in our DFT code, 4 runs (169 atoms): 197 to 214 s each on one H100.", "single points in r²SCAN, HSE06, DD-PBE0, HISS, with the search for lower states, in our DFT code, 2 runs (169 atoms): 47 to 59 s each on one H100."]}